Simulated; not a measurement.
{"series": "Thermal ALD on RhAl(110) with Al(CH3)2Cl and then H2", "what_changes": "the metal's precursor", "about": "These values are gathered from the members' own records, and the series may have further members that aren't given here. A pair of members is compared in the methods that have both. The methods disagree on it if two put it in opposite orders, each by more than any stated margin, and it's otherwise too close to tell if one is within that margin. Signs are counted likewise. A percentage is null where the mean size is within the margin. Agreement between methods doesn't show that they're right.", "quantities": [{"quantity": "the lowest temperature at which the film grows, limited or not, in K", "methods_and_checks": ["Our own mean-field simulations of thermal ALD on one face of the film, every 25 °C from 50 to 650 °C, with rate constants from plane-wave DFT: rev-vdW-DF2's structures and vibrations, and each functional's single points. The model has only the film's own surface and buries free carbon only where a quantity says so, so it can miss the decomposition that ends a real window. It assumes that by-products never return, so that an uphill cycle can run, that a dose of Si or B limits itself, and that just one layer of a compound film can react in a cycle, and mixes freely. It also assumes that H and a co-reactant's own species don't crowd the precursor's, though in DFT's layers they do. Many windows rest on that, so a note gives rev-vdW-DF2's value with shared crowding where it differs. Each cycle has its own list of steps, whose choice can change a carbon-bearing precursor's growth hundreds of times, and decide whether there is any. A full layer can jam, since a step's products need their whole size in it, which can give a false lack of growth. Growth counts as the film's where it's near its composition, the precursor doesn't go on depositing with its residues, and no one foreign solid stays favoured, with over one atom a nm² of its foreign elements on the face, through all the doses (in unlimited growth, the precursor's) of the last cycle, or of most of the last ones where they swing. One usually is after some dose, so a real film may be impure. Growth doesn't count as self-limited where a longer dose of the precursor, or of a co-reactant with Al or Zn, was found to raise the deposit steeply, to several layers. All four functionals put every checked deposition from a halide, a carbonyl or RuO4 too far uphill, by about half of its enthalpy's mean size, so a lack of growth, or etching, may be false even where they agree. This model missed our pass mark against published processes (70% of each outcome right, and temperatures within 50 K, better than guessing their median and 75% in order). So did an earlier version, whose cases guided its changes. It ran at its own doses, on flat faces, and is fitted to no case, but wasn't built blind to any. Growth counted, self-limited or not, at any temperature that the paper tried, unless one foreign solid stayed favoured. The figures are rev-vdW-DF2's. Its new cases are too few for a pass. Of 6 processes that grew the metal, it grew it in 3, but all of those are just old cases with one more dose. In 6 that grew an oxide or a nitride, it grew no metal, but nothing else either. For 7 precursors, its temperatures of decomposition were a mean 219 K from the published ones (42% of the absolute temperature; +162 K with its sign), or 120 K (23%; +40 K) if their carbon can become graphite, against 85 K for guessing their median. Many of the published ones are only upper bounds, and one is disputed. On the old cases, which are no test of the changes, it grew the metal in 19 of the 24 that did (RPBE in 4, and rev-vdW-DF2 in 2 if every adsorbate crowds every other), and wrongly in 3 of the 11 that didn't. It was off by 78 K (16%; +58 K) in 18 lowest reported temperatures of growth, against 47 K for guessing, and by 267 K (50%; +255 K) in 8 of decomposition, or 126 K (24%; +37 K) with graphite, against 86 K. Temperatures outside 50 to 650 °C count as those ends, and without graphite 9 of the 15 precursors didn't decompose below 650 °C. Most of the processes that grew the metal burn the ligands of Ru, Rh or Ir, and none confirms the model's growth from a chloride, or of a silicide or an aluminide. The model also missed our pass mark on published processes for Co, Cu, Ni, Pt, W and four nitrides, with no silicide or aluminide among them. They were listed beforehand, but the model was then changed after runs on closely related cycles, and a few weren't calculated. In rev-vdW-DF2 it grew the metal in 13 of 15 that did (7 if every adsorbate crowds every other, and 4 in RPBE), though two of those were only a Cu precursor's own decomposition. The count stayed at 13 until more of nitrogen's steps were added, which made it 14, but that came after these results had been seen, so the gain is no test. It grew the metal in just 2 of 12 more that had been set aside as poorer tests. It grew a conducting nitride in 2 of 10 that did, and only from 450 °C. Of 28 that gave an oxide, another nitride or nothing, it wrongly grew the conductor in 11 (4 with that crowding), and nothing in 14. With O₂ or O₃ as the only co-reactant, all 12 processes of Co, Cu, Ni and W really gave oxides, but it gave the metal in 7. It was off by a mean 122 K (23% of the absolute temperature; +89 K with its sign) in 11 lowest reported temperatures of growth, most of all on the nitrides, against 79 K for guessing their median. In 11 temperatures of decomposition, many only bounds and none on Cu or Ni, it was off by 264 K (51%; +264 K), or 135 K (26%; +84 K) with graphite, against 66 K. Those figures count as 650 °C the 2 that didn't grow below that, and the 7 that didn't decompose (1 with graphite)."], "members": [{"member": "Rh(C2H4)2Cp", "note": "None up to 923 K in RPBE. With shared crowding, 448 K. At 275 °C rev-vdW-DF2 favours solid C after Rh(C2H4)2Cp, by 0.47 eV an atom; and C after Al(CH3)2Cl, by 1.18 eV an atom. The model keeps such atoms on top, for another dose to remove, so a real film may be less pure, or that solid. The precursor's carbon has no sink in the model's main runs, so any that stays shuts the face, and limits the growth by assumption. A lack of deposition by the precursor alone, or a window's upper end, is therefore no sign that it's stable. In the other limit, if its carbon can also become graphite with no barrier, which may be too easy, the precursor alone first goes on depositing at 425 °C in rev-vdW-DF2.", "rev-vdW-DF2": 373.0, "r²SCAN+rVV10": 423.0, "optB88-vdW": 373.0}, {"member": "Rh(CH2CHCH2)(CO)2", "note": "With shared crowding, 423 K. The cycles already deposit from 373 K in rev-vdW-DF2 (solid Al2O3) and 548 K in RPBE (solid C), and only the favouring of that solid keeps this from counting. How much of it would form wasn't calculated. The model keeps such atoms on top, for another dose to remove, so a real film may be less pure, or that solid. The precursor's carbon has no sink in the model's main runs, so any that stays shuts the face, and limits the growth by assumption. A lack of deposition by the precursor alone, or a window's upper end, is therefore no sign that it's stable. In the other limit, if its carbon can also become graphite with no barrier, which may be too easy, the precursor alone first goes on depositing at 375 °C in rev-vdW-DF2. Such swings need the model's uniform layer, and may not be real.", "rev-vdW-DF2": 398.0, "r²SCAN+rVV10": 398.0, "optB88-vdW": 348.0, "RPBE": 673.0}, {"member": "Rh(CH2CHCH2)3", "note": "None up to 923 K in RPBE. With shared crowding, 548 K. The model keeps such atoms on top, for another dose to remove, so a real film may be less pure, or that solid. The precursor's carbon has no sink in the model's main runs, so any that stays shuts the face, and limits the growth by assumption. A lack of deposition by the precursor alone, or a window's upper end, is therefore no sign that it's stable. In the other limit, if its carbon can also become graphite with no barrier, which may be too easy, the precursor alone first goes on depositing at 325 °C in rev-vdW-DF2.", "rev-vdW-DF2": 398.0, "r²SCAN+rVV10": 373.0, "optB88-vdW": 398.0}, {"member": "Rh(Me-amd)(CO)2", "note": "None up to 923 K in optB88-vdW. With shared crowding, none. The cycles already deposit from 373 K in rev-vdW-DF2 (solid Al2O3), 398 K in r²SCAN+rVV10 (solid C) and 348 K in optB88-vdW (solid C), and only the favouring of that solid keeps this from counting. How much of it would form wasn't calculated. Any metal from the precursor by itself grows at this compound face's rates, though it would soon cover the face, so such growth may be false. As the precursor lands, a ligand already lets go of much of its hold on the metal, so its binding includes that, and its first barriers aren't those of the whole molecule. Whether a search finds such a form is partly chance, and can make similar precursors' binding differ by over 2 eV. The precursor's carbon has no sink in the model's main runs, so any that stays shuts the face, and limits the growth by assumption. A lack of deposition by the precursor alone, or a window's upper end, is therefore no sign that it's stable. Only thresholds tell the two apart, so it may still rise in step with the dose. At 75 °C in rev-vdW-DF2 the cycles don't settle, but swing, and their mean is given. Such swings need the model's uniform layer, and may not be real.", "rev-vdW-DF2": 473.0, "r²SCAN+rVV10": 423.0, "RPBE": 723.0}, {"member": "Rh(acac)(CO)2", "note": "None up to 923 K in r²SCAN+rVV10. With shared crowding, 823 K. The cycles already deposit from 373 K in rev-vdW-DF2 (solid Al2O3), 398 K in r²SCAN+rVV10 (solid Al2O3), 348 K in optB88-vdW (solid Al2O3) and 598 K in RPBE (solid Al2O3), and only the favouring of that solid keeps this from counting. How much of it would form wasn't calculated. The precursor's carbon has no sink in the model's main runs, so any that stays shuts the face, and limits the growth by assumption. A lack of deposition by the precursor alone, or a window's upper end, is therefore no sign that it's stable. In the other limit, if its carbon can also become graphite with no barrier, which may be too easy, the precursor alone still stops up to 650 °C in rev-vdW-DF2. Other residues, or fragments that don't reach bare C, can still shut the face, so that is no sign of stability either. Such swings need the model's uniform layer, and may not be real. Near or below the simulated amounts of O*, DFT's layers rebuild the face or react, so their saturation is unsure, and a real face may go on reacting.", "rev-vdW-DF2": 698.0, "optB88-vdW": 698.0, "RPBE": 748.0}, {"member": "Rh(acac)3", "note": "None up to 923 K in rev-vdW-DF2, r²SCAN+rVV10 and RPBE. The precursor's carbon has no sink in the model's main runs, so any that stays shuts the face, and limits the growth by assumption. A lack of deposition by the precursor alone, or a window's upper end, is therefore no sign that it's stable. In the other limit, if its carbon can also become graphite with no barrier, which may be too easy, the precursor alone still stops up to 650 °C in rev-vdW-DF2. Other residues, or fragments that don't reach bare C, can still shut the face, so that is no sign of stability either.", "optB88-vdW": 848.0}, {"member": "RhCl3", "note": "With shared crowding, 373 K. The model keeps such atoms on top, for another dose to remove, so a real film may be less pure, or that solid. Any metal from the precursor by itself grows at this compound face's rates, though it would soon cover the face, so such growth may be false. In rev-vdW-DF2, if it is as volatile as RhI3, RhCl3's dose is over 10,000 times its vapour pressure at 50 to 575 °C, so it would probably just condense there. The model doesn't let it, so any growth there may be false. Such swings need the model's uniform layer, and may not be real. Near or below the simulated amounts of Cl*, DFT's layers rebuild the face or react, so their saturation is unsure, and a real face may go on reacting.", "rev-vdW-DF2": 348.0, "r²SCAN+rVV10": 398.0, "optB88-vdW": 348.0, "RPBE": 748.0}, {"member": "RhCp(CO)2", "note": "With shared crowding, 573 K. The cycles already deposit from 348 K in rev-vdW-DF2 (solid Al2O3), 398 K in r²SCAN+rVV10 (solid Al2O3), 348 K in optB88-vdW (solid Al2O3) and 498 K in RPBE (solid C), and only the favouring of that solid keeps this from counting. How much of it would form wasn't calculated. At 275 °C rev-vdW-DF2 favours solid C after RhCp(CO)2, by 0.79 eV an atom; and C after Al(CH3)2Cl, by 1.20 eV an atom. The model keeps such atoms on top, for another dose to remove, so a real film may be less pure, or that solid. The precursor's carbon has no sink in the model's main runs, so any that stays shuts the face, and limits the growth by assumption. A lack of deposition by the precursor alone, or a window's upper end, is therefore no sign that it's stable. In the other limit, if its carbon can also become graphite with no barrier, which may be too easy, the precursor alone first goes on depositing at 475 °C in rev-vdW-DF2. Such swings need the model's uniform layer, and may not be real.", "rev-vdW-DF2": 398.0, "r²SCAN+rVV10": 423.0, "optB88-vdW": 448.0, "RPBE": 673.0}, {"member": "RhF6", "note": "With shared crowding, none. At 375 °C, in most or all of the last cycles, rev-vdW-DF2 favours solid RhF3 after RhF6, by 0.55 eV an atom; and AlF3 after Al(CH3)2Cl, by 1.00 eV an atom. The model keeps such atoms on top, for another dose to remove, so a real film may be less pure, or that solid. That rate is an upper bound, and the pressure can be several powers of ten off, so any etching, onset or end of growth there is unsure. Such swings need the model's uniform layer, and may not be real. Near or below the simulated amounts of F*, DFT's layers rebuild the face or react, so their saturation is unsure, and a real face may go on reacting.", "rev-vdW-DF2": 348.0, "r²SCAN+rVV10": 623.0, "optB88-vdW": 348.0, "RPBE": 473.0}, {"member": "RhH(PF3)4", "note": "None up to 923 K in rev-vdW-DF2, r²SCAN+rVV10, optB88-vdW and RPBE. The cycles already deposit from 473 K in r²SCAN+rVV10 (solid AlP) and 823 K in optB88-vdW (solid AlP), and only the favouring of that solid keeps this from counting. How much of it would form wasn't calculated. Any metal from the precursor by itself grows at this compound face's rates, though it would soon cover the face, so such growth may be false. AlF3 leaves as fast as its vapour pressure in the model allows at 375 °C in rev-vdW-DF2; 425 °C in optB88-vdW. That rate is an upper bound, and the pressure can be several powers of ten off, so any etching, onset or end of growth there is unsure. Growth counts as self-limited at 575 to 650 °C in r²SCAN+rVV10, though it's unlimited at a lower temperature. Only thresholds tell the two apart, so it may still rise in step with the dose."}, {"member": "[RhCl(CO)2]2", "note": "With shared crowding, 448 K. The cycles already deposit from 373 K in optB88-vdW (solid Al2O3), and only the favouring of that solid keeps this from counting. How much of it would form wasn't calculated. The model keeps such atoms on top, for another dose to remove, so a real film may be less pure, or that solid. Any metal from the precursor by itself grows at this compound face's rates, though it would soon cover the face, so such growth may be false. The precursor's carbon has no sink in the model's main runs, so any that stays shuts the face, and limits the growth by assumption. A lack of deposition by the precursor alone, or a window's upper end, is therefore no sign that it's stable. RhCl3 (which is assumed to be as volatile as RhI3) leaves as fast as its vapour pressure in the model allows at 475 to 575 °C in rev-vdW-DF2; 550 to 650 °C in r²SCAN+rVV10; 525 to 600 °C in optB88-vdW. That rate is an upper bound, and the pressure can be several powers of ten off, so any etching, onset or end of growth there is unsure. Such swings need the model's uniform layer, and may not be real. In rev-vdW-DF2 at 325 to 400 °C a dose converts or removes nearly all of the main solid in the one layer within reach, so with a deeper reach it might go on.", "rev-vdW-DF2": 398.0, "r²SCAN+rVV10": 423.0, "optB88-vdW": 423.0, "RPBE": 473.0}, {"member": "[RhCl(PF3)2]2", "note": "With shared crowding, 548 K. The model keeps such atoms on top, for another dose to remove, so a real film may be less pure, or that solid. Any metal from the precursor by itself grows at this compound face's rates, though it would soon cover the face, so such growth may be false. Such swings need the model's uniform layer, and may not be real. In rev-vdW-DF2 at 350 to 400 °C a dose converts or removes nearly all of the main solid in the one layer within reach, so with a deeper reach it might go on.", "rev-vdW-DF2": 373.0, "r²SCAN+rVV10": 423.0, "optB88-vdW": 373.0, "RPBE": 473.0}], "agreement": {"margin": 25.0, "all methods but RPBE": {"on_each_member's_sign": {"agree": 10, "disagree": 0}, "on_each_pair's_order": {"agree": 9, "disagree": 5, "too_close_to_tell": 30}}, "all methods": {"on_each_member's_sign": {"agree": 10, "disagree": 0}, "on_each_pair's_order": {"agree": 8, "disagree": 10, "too_close_to_tell": 27}}, "optB88-vdW against rev-vdW-DF2": {"on_each_member's_sign": {"agree": 9, "disagree": 0}, "on_each_pair's_order": {"agree": 14, "disagree": 0, "too_close_to_tell": 22}, "mean_difference": 2.78, "mean_absolute_difference_as_percent_of_the_mean_size": 3.3, "mean_absolute_difference_in_changes_between_members_as_percent_of_their_mean_size": 29.2}, "r²SCAN+rVV10 against rev-vdW-DF2": {"on_each_member's_sign": {"agree": 9, "disagree": 0}, "on_each_pair's_order": {"agree": 1, "disagree": 5, "too_close_to_tell": 30}, "mean_difference": 44.4, "mean_absolute_difference_as_percent_of_the_mean_size": 15.7, "mean_absolute_difference_in_changes_between_members_as_percent_of_their_mean_size": 227.6}, "RPBE against rev-vdW-DF2": {"on_each_member's_sign": {"agree": 8, "disagree": 0}, "on_each_pair's_order": {"agree": 12, "disagree": 3, "too_close_to_tell": 13}, "mean_difference": 194.0, "mean_absolute_difference_as_percent_of_the_mean_size": 45.1, "mean_absolute_difference_in_changes_between_members_as_percent_of_their_mean_size": 130.2}}}, {"quantity": "the lowest temperature at which the precursor by itself goes on depositing its metal, or a carbide, nitride, oxide or phosphide of it, in K", "methods_and_checks": ["Our own mean-field simulations of thermal ALD on one face of the film, every 25 °C from 50 to 650 °C, with rate constants from plane-wave DFT: rev-vdW-DF2's structures and vibrations, and each functional's single points. The model has only the film's own surface and buries free carbon only where a quantity says so, so it can miss the decomposition that ends a real window. It assumes that by-products never return, so that an uphill cycle can run, that a dose of Si or B limits itself, and that just one layer of a compound film can react in a cycle, and mixes freely. It also assumes that H and a co-reactant's own species don't crowd the precursor's, though in DFT's layers they do. Many windows rest on that, so a note gives rev-vdW-DF2's value with shared crowding where it differs. Each cycle has its own list of steps, whose choice can change a carbon-bearing precursor's growth hundreds of times, and decide whether there is any. A full layer can jam, since a step's products need their whole size in it, which can give a false lack of growth. Growth counts as the film's where it's near its composition, the precursor doesn't go on depositing with its residues, and no one foreign solid stays favoured, with over one atom a nm² of its foreign elements on the face, through all the doses (in unlimited growth, the precursor's) of the last cycle, or of most of the last ones where they swing. One usually is after some dose, so a real film may be impure. Growth doesn't count as self-limited where a longer dose of the precursor, or of a co-reactant with Al or Zn, was found to raise the deposit steeply, to several layers. All four functionals put every checked deposition from a halide, a carbonyl or RuO4 too far uphill, by about half of its enthalpy's mean size, so a lack of growth, or etching, may be false even where they agree. This model missed our pass mark against published processes (70% of each outcome right, and temperatures within 50 K, better than guessing their median and 75% in order). So did an earlier version, whose cases guided its changes. It ran at its own doses, on flat faces, and is fitted to no case, but wasn't built blind to any. Growth counted, self-limited or not, at any temperature that the paper tried, unless one foreign solid stayed favoured. The figures are rev-vdW-DF2's. Its new cases are too few for a pass. Of 6 processes that grew the metal, it grew it in 3, but all of those are just old cases with one more dose. In 6 that grew an oxide or a nitride, it grew no metal, but nothing else either. For 7 precursors, its temperatures of decomposition were a mean 219 K from the published ones (42% of the absolute temperature; +162 K with its sign), or 120 K (23%; +40 K) if their carbon can become graphite, against 85 K for guessing their median. Many of the published ones are only upper bounds, and one is disputed. On the old cases, which are no test of the changes, it grew the metal in 19 of the 24 that did (RPBE in 4, and rev-vdW-DF2 in 2 if every adsorbate crowds every other), and wrongly in 3 of the 11 that didn't. It was off by 78 K (16%; +58 K) in 18 lowest reported temperatures of growth, against 47 K for guessing, and by 267 K (50%; +255 K) in 8 of decomposition, or 126 K (24%; +37 K) with graphite, against 86 K. Temperatures outside 50 to 650 °C count as those ends, and without graphite 9 of the 15 precursors didn't decompose below 650 °C. Most of the processes that grew the metal burn the ligands of Ru, Rh or Ir, and none confirms the model's growth from a chloride, or of a silicide or an aluminide. The model also missed our pass mark on published processes for Co, Cu, Ni, Pt, W and four nitrides, with no silicide or aluminide among them. They were listed beforehand, but the model was then changed after runs on closely related cycles, and a few weren't calculated. In rev-vdW-DF2 it grew the metal in 13 of 15 that did (7 if every adsorbate crowds every other, and 4 in RPBE), though two of those were only a Cu precursor's own decomposition. The count stayed at 13 until more of nitrogen's steps were added, which made it 14, but that came after these results had been seen, so the gain is no test. It grew the metal in just 2 of 12 more that had been set aside as poorer tests. It grew a conducting nitride in 2 of 10 that did, and only from 450 °C. Of 28 that gave an oxide, another nitride or nothing, it wrongly grew the conductor in 11 (4 with that crowding), and nothing in 14. With O₂ or O₃ as the only co-reactant, all 12 processes of Co, Cu, Ni and W really gave oxides, but it gave the metal in 7. It was off by a mean 122 K (23% of the absolute temperature; +89 K with its sign) in 11 lowest reported temperatures of growth, most of all on the nitrides, against 79 K for guessing their median. In 11 temperatures of decomposition, many only bounds and none on Cu or Ni, it was off by 264 K (51%; +264 K), or 135 K (26%; +84 K) with graphite, against 66 K. Those figures count as 650 °C the 2 that didn't grow below that, and the 7 that didn't decompose (1 with graphite)."], "members": [{"member": "Rh(C2H4)2Cp", "note": "No temperature can be given in rev-vdW-DF2, r²SCAN+rVV10, optB88-vdW and RPBE. The precursor's carbon has no sink in the model's main runs, so any that stays shuts the face, and limits the growth by assumption. A lack of deposition by the precursor alone, or a window's upper end, is therefore no sign that it's stable. In the other limit, if its carbon can also become graphite with no barrier, which may be too easy, the precursor alone first goes on depositing at 425 °C in rev-vdW-DF2."}, {"member": "Rh(CH2CHCH2)(CO)2", "note": "No temperature can be given in rev-vdW-DF2, r²SCAN+rVV10, optB88-vdW and RPBE. With shared crowding, 623 K. The precursor's carbon has no sink in the model's main runs, so any that stays shuts the face, and limits the growth by assumption. A lack of deposition by the precursor alone, or a window's upper end, is therefore no sign that it's stable. In the other limit, if its carbon can also become graphite with no barrier, which may be too easy, the precursor alone first goes on depositing at 375 °C in rev-vdW-DF2."}, {"member": "Rh(CH2CHCH2)3", "note": "No temperature can be given in rev-vdW-DF2, r²SCAN+rVV10, optB88-vdW and RPBE. The precursor's carbon has no sink in the model's main runs, so any that stays shuts the face, and limits the growth by assumption. A lack of deposition by the precursor alone, or a window's upper end, is therefore no sign that it's stable. In the other limit, if its carbon can also become graphite with no barrier, which may be too easy, the precursor alone first goes on depositing at 325 °C in rev-vdW-DF2."}, {"member": "Rh(Me-amd)(CO)2", "note": "Any metal from the precursor by itself grows at this compound face's rates, though it would soon cover the face, so such growth may be false. As the precursor lands, a ligand already lets go of much of its hold on the metal, so its binding includes that, and its first barriers aren't those of the whole molecule. Whether a search finds such a form is partly chance, and can make similar precursors' binding differ by over 2 eV. The precursor's carbon has no sink in the model's main runs, so any that stays shuts the face, and limits the growth by assumption. A lack of deposition by the precursor alone, or a window's upper end, is therefore no sign that it's stable.", "rev-vdW-DF2": 373.0, "r²SCAN+rVV10": 373.0, "optB88-vdW": 348.0, "RPBE": 348.0}, {"member": "Rh(acac)(CO)2", "note": "No temperature can be given in rev-vdW-DF2, r²SCAN+rVV10, optB88-vdW and RPBE. The precursor's carbon has no sink in the model's main runs, so any that stays shuts the face, and limits the growth by assumption. A lack of deposition by the precursor alone, or a window's upper end, is therefore no sign that it's stable. In the other limit, if its carbon can also become graphite with no barrier, which may be too easy, the precursor alone still stops up to 650 °C in rev-vdW-DF2. Other residues, or fragments that don't reach bare C, can still shut the face, so that is no sign of stability either. Near or below the simulated amounts of O*, DFT's layers rebuild the face or react, so their saturation is unsure, and a real face may go on reacting."}, {"member": "Rh(acac)3", "note": "No temperature can be given in rev-vdW-DF2, r²SCAN+rVV10, optB88-vdW and RPBE. The precursor's carbon has no sink in the model's main runs, so any that stays shuts the face, and limits the growth by assumption. A lack of deposition by the precursor alone, or a window's upper end, is therefore no sign that it's stable. In the other limit, if its carbon can also become graphite with no barrier, which may be too easy, the precursor alone still stops up to 650 °C in rev-vdW-DF2. Other residues, or fragments that don't reach bare C, can still shut the face, so that is no sign of stability either."}, {"member": "RhCl3", "note": "Any metal from the precursor by itself grows at this compound face's rates, though it would soon cover the face, so such growth may be false. In rev-vdW-DF2, if it is as volatile as RhI3, RhCl3's dose is over 10,000 times its vapour pressure at 50 to 575 °C, so it would probably just condense there. The model doesn't let it, so any growth there may be false. Near or below the simulated amounts of Cl*, DFT's layers rebuild the face or react, so their saturation is unsure, and a real face may go on reacting.", "rev-vdW-DF2": 448.0, "r²SCAN+rVV10": 523.0, "optB88-vdW": 473.0, "RPBE": 398.0}, {"member": "RhCp(CO)2", "note": "No temperature can be given in rev-vdW-DF2, r²SCAN+rVV10, optB88-vdW and RPBE. The precursor's carbon has no sink in the model's main runs, so any that stays shuts the face, and limits the growth by assumption. A lack of deposition by the precursor alone, or a window's upper end, is therefore no sign that it's stable. In the other limit, if its carbon can also become graphite with no barrier, which may be too easy, the precursor alone first goes on depositing at 475 °C in rev-vdW-DF2."}, {"member": "RhF6", "note": "None up to 923 K in rev-vdW-DF2, r²SCAN+rVV10, optB88-vdW and RPBE. That rate is an upper bound, and the pressure can be several powers of ten off, so any etching, onset or end of growth there is unsure. Near or below the simulated amounts of F*, DFT's layers rebuild the face or react, so their saturation is unsure, and a real face may go on reacting."}, {"member": "RhH(PF3)4", "note": "None up to 923 K in rev-vdW-DF2, optB88-vdW and RPBE. Any metal from the precursor by itself grows at this compound face's rates, though it would soon cover the face, so such growth may be false. AlF3 leaves as fast as its vapour pressure in the model allows at 375 °C in rev-vdW-DF2; 425 °C in optB88-vdW. That rate is an upper bound, and the pressure can be several powers of ten off, so any etching, onset or end of growth there is unsure.", "r²SCAN+rVV10": 473.0}, {"member": "[RhCl(CO)2]2", "note": "Any metal from the precursor by itself grows at this compound face's rates, though it would soon cover the face, so such growth may be false. The precursor's carbon has no sink in the model's main runs, so any that stays shuts the face, and limits the growth by assumption. A lack of deposition by the precursor alone, or a window's upper end, is therefore no sign that it's stable. RhCl3 (which is assumed to be as volatile as RhI3) leaves as fast as its vapour pressure in the model allows at 475 to 575 °C in rev-vdW-DF2; 550 to 650 °C in r²SCAN+rVV10; 525 to 600 °C in optB88-vdW. That rate is an upper bound, and the pressure can be several powers of ten off, so any etching, onset or end of growth there is unsure.", "rev-vdW-DF2": 523.0, "r²SCAN+rVV10": 573.0, "optB88-vdW": 548.0, "RPBE": 498.0}, {"member": "[RhCl(PF3)2]2", "note": "Any metal from the precursor by itself grows at this compound face's rates, though it would soon cover the face, so such growth may be false.", "rev-vdW-DF2": 673.0, "r²SCAN+rVV10": 748.0, "optB88-vdW": 673.0, "RPBE": 673.0}], "agreement": {"margin": 25.0, "all methods but RPBE": {"on_each_member's_sign": {"agree": 4, "disagree": 0}, "on_each_pair's_order": {"agree": 6, "disagree": 0}}, "all methods": {"on_each_member's_sign": {"agree": 4, "disagree": 0}, "on_each_pair's_order": {"agree": 6, "disagree": 0}}, "rev-vdW-DF2 against r²SCAN+rVV10": {"on_each_member's_sign": {"agree": 4, "disagree": 0}, "on_each_pair's_order": {"agree": 6, "disagree": 0}, "mean_absolute_difference_as_percent_of_the_mean_size": 9.0, "mean_absolute_difference_in_changes_between_members_as_percent_of_their_mean_size": 21.3}, "optB88-vdW against r²SCAN+rVV10": {"on_each_member's_sign": {"agree": 4, "disagree": 0}, "on_each_pair's_order": {"agree": 6, "disagree": 0}, "mean_difference": -43.8, "mean_absolute_difference_as_percent_of_the_mean_size": 7.9, "mean_absolute_difference_in_changes_between_members_as_percent_of_their_mean_size": 14.9}, "RPBE against r²SCAN+rVV10": {"on_each_member's_sign": {"agree": 4, "disagree": 0}, "on_each_pair's_order": {"agree": 6, "disagree": 0}, "mean_absolute_difference_as_percent_of_the_mean_size": 13.5, "mean_absolute_difference_in_changes_between_members_as_percent_of_their_mean_size": 25.5}}}, {"quantity": "the lowest temperature at which one dose of the precursor by itself leaves a C atom a nm² in broken ligands, in K", "methods_and_checks": ["Our own mean-field simulations of thermal ALD on one face of the film, every 25 °C from 50 to 650 °C, with rate constants from plane-wave DFT: rev-vdW-DF2's structures and vibrations, and each functional's single points. The model has only the film's own surface and buries free carbon only where a quantity says so, so it can miss the decomposition that ends a real window. It assumes that by-products never return, so that an uphill cycle can run, that a dose of Si or B limits itself, and that just one layer of a compound film can react in a cycle, and mixes freely. It also assumes that H and a co-reactant's own species don't crowd the precursor's, though in DFT's layers they do. Many windows rest on that, so a note gives rev-vdW-DF2's value with shared crowding where it differs. Each cycle has its own list of steps, whose choice can change a carbon-bearing precursor's growth hundreds of times, and decide whether there is any. A full layer can jam, since a step's products need their whole size in it, which can give a false lack of growth. Growth counts as the film's where it's near its composition, the precursor doesn't go on depositing with its residues, and no one foreign solid stays favoured, with over one atom a nm² of its foreign elements on the face, through all the doses (in unlimited growth, the precursor's) of the last cycle, or of most of the last ones where they swing. One usually is after some dose, so a real film may be impure. Growth doesn't count as self-limited where a longer dose of the precursor, or of a co-reactant with Al or Zn, was found to raise the deposit steeply, to several layers. All four functionals put every checked deposition from a halide, a carbonyl or RuO4 too far uphill, by about half of its enthalpy's mean size, so a lack of growth, or etching, may be false even where they agree. This model missed our pass mark against published processes (70% of each outcome right, and temperatures within 50 K, better than guessing their median and 75% in order). So did an earlier version, whose cases guided its changes. It ran at its own doses, on flat faces, and is fitted to no case, but wasn't built blind to any. Growth counted, self-limited or not, at any temperature that the paper tried, unless one foreign solid stayed favoured. The figures are rev-vdW-DF2's. Its new cases are too few for a pass. Of 6 processes that grew the metal, it grew it in 3, but all of those are just old cases with one more dose. In 6 that grew an oxide or a nitride, it grew no metal, but nothing else either. For 7 precursors, its temperatures of decomposition were a mean 219 K from the published ones (42% of the absolute temperature; +162 K with its sign), or 120 K (23%; +40 K) if their carbon can become graphite, against 85 K for guessing their median. Many of the published ones are only upper bounds, and one is disputed. On the old cases, which are no test of the changes, it grew the metal in 19 of the 24 that did (RPBE in 4, and rev-vdW-DF2 in 2 if every adsorbate crowds every other), and wrongly in 3 of the 11 that didn't. It was off by 78 K (16%; +58 K) in 18 lowest reported temperatures of growth, against 47 K for guessing, and by 267 K (50%; +255 K) in 8 of decomposition, or 126 K (24%; +37 K) with graphite, against 86 K. Temperatures outside 50 to 650 °C count as those ends, and without graphite 9 of the 15 precursors didn't decompose below 650 °C. Most of the processes that grew the metal burn the ligands of Ru, Rh or Ir, and none confirms the model's growth from a chloride, or of a silicide or an aluminide. The model also missed our pass mark on published processes for Co, Cu, Ni, Pt, W and four nitrides, with no silicide or aluminide among them. They were listed beforehand, but the model was then changed after runs on closely related cycles, and a few weren't calculated. In rev-vdW-DF2 it grew the metal in 13 of 15 that did (7 if every adsorbate crowds every other, and 4 in RPBE), though two of those were only a Cu precursor's own decomposition. The count stayed at 13 until more of nitrogen's steps were added, which made it 14, but that came after these results had been seen, so the gain is no test. It grew the metal in just 2 of 12 more that had been set aside as poorer tests. It grew a conducting nitride in 2 of 10 that did, and only from 450 °C. Of 28 that gave an oxide, another nitride or nothing, it wrongly grew the conductor in 11 (4 with that crowding), and nothing in 14. With O₂ or O₃ as the only co-reactant, all 12 processes of Co, Cu, Ni and W really gave oxides, but it gave the metal in 7. It was off by a mean 122 K (23% of the absolute temperature; +89 K with its sign) in 11 lowest reported temperatures of growth, most of all on the nitrides, against 79 K for guessing their median. In 11 temperatures of decomposition, many only bounds and none on Cu or Ni, it was off by 264 K (51%; +264 K), or 135 K (26%; +84 K) with graphite, against 66 K. Those figures count as 650 °C the 2 that didn't grow below that, and the 7 that didn't decompose (1 with graphite)."], "members": [{"member": "Rh(C2H4)2Cp", "note": "None up to 923 K in RPBE. Perhaps lower in rev-vdW-DF2, r²SCAN+rVV10 and optB88-vdW. The precursor's carbon has no sink in the model's main runs, so any that stays shuts the face, and limits the growth by assumption. A lack of deposition by the precursor alone, or a window's upper end, is therefore no sign that it's stable. In the other limit, if its carbon can also become graphite with no barrier, which may be too easy, the precursor alone first goes on depositing at 425 °C in rev-vdW-DF2.", "rev-vdW-DF2": 323.0, "r²SCAN+rVV10": 323.0, "optB88-vdW": 323.0}, {"member": "Rh(CH2CHCH2)(CO)2", "note": "With shared crowding, 423 K. The precursor's carbon has no sink in the model's main runs, so any that stays shuts the face, and limits the growth by assumption. A lack of deposition by the precursor alone, or a window's upper end, is therefore no sign that it's stable. In the other limit, if its carbon can also become graphite with no barrier, which may be too easy, the precursor alone first goes on depositing at 375 °C in rev-vdW-DF2.", "rev-vdW-DF2": 398.0, "r²SCAN+rVV10": 348.0, "optB88-vdW": 423.0, "RPBE": 398.0}, {"member": "Rh(CH2CHCH2)3", "note": "None up to 923 K in RPBE. Perhaps lower in rev-vdW-DF2, r²SCAN+rVV10 and optB88-vdW. The precursor's carbon has no sink in the model's main runs, so any that stays shuts the face, and limits the growth by assumption. A lack of deposition by the precursor alone, or a window's upper end, is therefore no sign that it's stable. In the other limit, if its carbon can also become graphite with no barrier, which may be too easy, the precursor alone first goes on depositing at 325 °C in rev-vdW-DF2.", "rev-vdW-DF2": 323.0, "r²SCAN+rVV10": 323.0, "optB88-vdW": 323.0}, {"member": "Rh(Me-amd)(CO)2", "note": "With shared crowding, 323 K. Any metal from the precursor by itself grows at this compound face's rates, though it would soon cover the face, so such growth may be false. As the precursor lands, a ligand already lets go of much of its hold on the metal, so its binding includes that, and its first barriers aren't those of the whole molecule. Whether a search finds such a form is partly chance, and can make similar precursors' binding differ by over 2 eV. The precursor's carbon has no sink in the model's main runs, so any that stays shuts the face, and limits the growth by assumption. A lack of deposition by the precursor alone, or a window's upper end, is therefore no sign that it's stable.", "rev-vdW-DF2": 448.0, "r²SCAN+rVV10": 548.0, "optB88-vdW": 398.0, "RPBE": 773.0}, {"member": "Rh(acac)(CO)2", "note": "Perhaps lower in rev-vdW-DF2, r²SCAN+rVV10, optB88-vdW and RPBE. The precursor's carbon has no sink in the model's main runs, so any that stays shuts the face, and limits the growth by assumption. A lack of deposition by the precursor alone, or a window's upper end, is therefore no sign that it's stable. In the other limit, if its carbon can also become graphite with no barrier, which may be too easy, the precursor alone still stops up to 650 °C in rev-vdW-DF2. Other residues, or fragments that don't reach bare C, can still shut the face, so that is no sign of stability either. Near or below the simulated amounts of O*, DFT's layers rebuild the face or react, so their saturation is unsure, and a real face may go on reacting.", "rev-vdW-DF2": 323.0, "r²SCAN+rVV10": 323.0, "optB88-vdW": 323.0, "RPBE": 323.0}, {"member": "Rh(acac)3", "note": "None up to 923 K in RPBE. Perhaps lower in optB88-vdW. The precursor's carbon has no sink in the model's main runs, so any that stays shuts the face, and limits the growth by assumption. A lack of deposition by the precursor alone, or a window's upper end, is therefore no sign that it's stable. In the other limit, if its carbon can also become graphite with no barrier, which may be too easy, the precursor alone still stops up to 650 °C in rev-vdW-DF2. Other residues, or fragments that don't reach bare C, can still shut the face, so that is no sign of stability either.", "rev-vdW-DF2": 348.0, "r²SCAN+rVV10": 373.0, "optB88-vdW": 323.0}, {"member": "RhCp(CO)2", "note": "With shared crowding, 498 K. The precursor's carbon has no sink in the model's main runs, so any that stays shuts the face, and limits the growth by assumption. A lack of deposition by the precursor alone, or a window's upper end, is therefore no sign that it's stable. In the other limit, if its carbon can also become graphite with no barrier, which may be too easy, the precursor alone first goes on depositing at 475 °C in rev-vdW-DF2.", "rev-vdW-DF2": 423.0, "r²SCAN+rVV10": 398.0, "optB88-vdW": 473.0, "RPBE": 523.0}, {"member": "[RhCl(CO)2]2", "note": "None up to 923 K in rev-vdW-DF2, r²SCAN+rVV10, optB88-vdW and RPBE. Any metal from the precursor by itself grows at this compound face's rates, though it would soon cover the face, so such growth may be false. The precursor's carbon has no sink in the model's main runs, so any that stays shuts the face, and limits the growth by assumption. A lack of deposition by the precursor alone, or a window's upper end, is therefore no sign that it's stable. RhCl3 (which is assumed to be as volatile as RhI3) leaves as fast as its vapour pressure in the model allows at 475 to 575 °C in rev-vdW-DF2; 550 to 650 °C in r²SCAN+rVV10; 525 to 600 °C in optB88-vdW. That rate is an upper bound, and the pressure can be several powers of ten off, so any etching, onset or end of growth there is unsure."}], "agreement": {"margin": 25.0, "all methods but RPBE": {"on_each_member's_sign": {"agree": 7, "disagree": 0}, "on_each_pair's_order": {"agree": 7, "disagree": 1, "too_close_to_tell": 13}}, "all methods": {"on_each_member's_sign": {"agree": 7, "disagree": 0}, "on_each_pair's_order": {"agree": 7, "disagree": 1, "too_close_to_tell": 13}}, "r²SCAN+rVV10 against rev-vdW-DF2": {"on_each_member's_sign": {"agree": 7, "disagree": 0}, "on_each_pair's_order": {"agree": 8, "disagree": 0, "too_close_to_tell": 13}, "mean_difference": 7.14, "mean_absolute_difference_as_percent_of_the_mean_size": 7.7, "mean_absolute_difference_in_changes_between_members_as_percent_of_their_mean_size": 84.6}, "optB88-vdW against rev-vdW-DF2": {"on_each_member's_sign": {"agree": 7, "disagree": 0}, "on_each_pair's_order": {"agree": 12, "disagree": 0, "too_close_to_tell": 9}, "mean_difference": 0.0, "mean_absolute_difference_as_percent_of_the_mean_size": 5.8, "mean_absolute_difference_in_changes_between_members_as_percent_of_their_mean_size": 61.5}, "RPBE against rev-vdW-DF2": {"on_each_member's_sign": {"agree": 4, "disagree": 0}, "on_each_pair's_order": {"agree": 4, "disagree": 0, "too_close_to_tell": 2}, "mean_difference": 106.0, "mean_absolute_difference_as_percent_of_the_mean_size": 26.7, "mean_absolute_difference_in_changes_between_members_as_percent_of_their_mean_size": 268.7}}}, {"quantity": "the lowest temperature at which the precursor by itself goes on depositing if its carbon can also become graphite with no barrier, in K", "methods_and_checks": ["Our own mean-field simulations of thermal ALD on one face of the film, every 25 °C from 50 to 650 °C, with rate constants from plane-wave DFT: rev-vdW-DF2's structures and vibrations, and each functional's single points. The model has only the film's own surface and buries free carbon only where a quantity says so, so it can miss the decomposition that ends a real window. It assumes that by-products never return, so that an uphill cycle can run, that a dose of Si or B limits itself, and that just one layer of a compound film can react in a cycle, and mixes freely. It also assumes that H and a co-reactant's own species don't crowd the precursor's, though in DFT's layers they do. Many windows rest on that, so a note gives rev-vdW-DF2's value with shared crowding where it differs. Each cycle has its own list of steps, whose choice can change a carbon-bearing precursor's growth hundreds of times, and decide whether there is any. A full layer can jam, since a step's products need their whole size in it, which can give a false lack of growth. Growth counts as the film's where it's near its composition, the precursor doesn't go on depositing with its residues, and no one foreign solid stays favoured, with over one atom a nm² of its foreign elements on the face, through all the doses (in unlimited growth, the precursor's) of the last cycle, or of most of the last ones where they swing. One usually is after some dose, so a real film may be impure. Growth doesn't count as self-limited where a longer dose of the precursor, or of a co-reactant with Al or Zn, was found to raise the deposit steeply, to several layers. All four functionals put every checked deposition from a halide, a carbonyl or RuO4 too far uphill, by about half of its enthalpy's mean size, so a lack of growth, or etching, may be false even where they agree. This model missed our pass mark against published processes (70% of each outcome right, and temperatures within 50 K, better than guessing their median and 75% in order). So did an earlier version, whose cases guided its changes. It ran at its own doses, on flat faces, and is fitted to no case, but wasn't built blind to any. Growth counted, self-limited or not, at any temperature that the paper tried, unless one foreign solid stayed favoured. The figures are rev-vdW-DF2's. Its new cases are too few for a pass. Of 6 processes that grew the metal, it grew it in 3, but all of those are just old cases with one more dose. In 6 that grew an oxide or a nitride, it grew no metal, but nothing else either. For 7 precursors, its temperatures of decomposition were a mean 219 K from the published ones (42% of the absolute temperature; +162 K with its sign), or 120 K (23%; +40 K) if their carbon can become graphite, against 85 K for guessing their median. Many of the published ones are only upper bounds, and one is disputed. On the old cases, which are no test of the changes, it grew the metal in 19 of the 24 that did (RPBE in 4, and rev-vdW-DF2 in 2 if every adsorbate crowds every other), and wrongly in 3 of the 11 that didn't. It was off by 78 K (16%; +58 K) in 18 lowest reported temperatures of growth, against 47 K for guessing, and by 267 K (50%; +255 K) in 8 of decomposition, or 126 K (24%; +37 K) with graphite, against 86 K. Temperatures outside 50 to 650 °C count as those ends, and without graphite 9 of the 15 precursors didn't decompose below 650 °C. Most of the processes that grew the metal burn the ligands of Ru, Rh or Ir, and none confirms the model's growth from a chloride, or of a silicide or an aluminide. The model also missed our pass mark on published processes for Co, Cu, Ni, Pt, W and four nitrides, with no silicide or aluminide among them. They were listed beforehand, but the model was then changed after runs on closely related cycles, and a few weren't calculated. In rev-vdW-DF2 it grew the metal in 13 of 15 that did (7 if every adsorbate crowds every other, and 4 in RPBE), though two of those were only a Cu precursor's own decomposition. The count stayed at 13 until more of nitrogen's steps were added, which made it 14, but that came after these results had been seen, so the gain is no test. It grew the metal in just 2 of 12 more that had been set aside as poorer tests. It grew a conducting nitride in 2 of 10 that did, and only from 450 °C. Of 28 that gave an oxide, another nitride or nothing, it wrongly grew the conductor in 11 (4 with that crowding), and nothing in 14. With O₂ or O₃ as the only co-reactant, all 12 processes of Co, Cu, Ni and W really gave oxides, but it gave the metal in 7. It was off by a mean 122 K (23% of the absolute temperature; +89 K with its sign) in 11 lowest reported temperatures of growth, most of all on the nitrides, against 79 K for guessing their median. In 11 temperatures of decomposition, many only bounds and none on Cu or Ni, it was off by 264 K (51%; +264 K), or 135 K (26%; +84 K) with graphite, against 66 K. Those figures count as 650 °C the 2 that didn't grow below that, and the 7 that didn't decompose (1 with graphite)."], "members": [{"member": "Rh(C2H4)2Cp", "note": "No temperature can be given in RPBE. The precursor's carbon has no sink in the model's main runs, so any that stays shuts the face, and limits the growth by assumption. A lack of deposition by the precursor alone, or a window's upper end, is therefore no sign that it's stable. In the other limit, if its carbon can also become graphite with no barrier, which may be too easy, the precursor alone first goes on depositing at 425 °C in rev-vdW-DF2.", "rev-vdW-DF2": 698.0, "r²SCAN+rVV10": 723.0, "optB88-vdW": 723.0}, {"member": "Rh(CH2CHCH2)(CO)2", "note": "With shared crowding, 623 K. The precursor's carbon has no sink in the model's main runs, so any that stays shuts the face, and limits the growth by assumption. A lack of deposition by the precursor alone, or a window's upper end, is therefore no sign that it's stable. In the other limit, if its carbon can also become graphite with no barrier, which may be too easy, the precursor alone first goes on depositing at 375 °C in rev-vdW-DF2.", "rev-vdW-DF2": 648.0, "r²SCAN+rVV10": 723.0, "optB88-vdW": 648.0, "RPBE": 623.0}, {"member": "Rh(CH2CHCH2)3", "note": "No temperature can be given in RPBE. With shared crowding, 573 K. The precursor's carbon has no sink in the model's main runs, so any that stays shuts the face, and limits the growth by assumption. A lack of deposition by the precursor alone, or a window's upper end, is therefore no sign that it's stable. In the other limit, if its carbon can also become graphite with no barrier, which may be too easy, the precursor alone first goes on depositing at 325 °C in rev-vdW-DF2.", "rev-vdW-DF2": 598.0, "r²SCAN+rVV10": 648.0, "optB88-vdW": 573.0}, {"member": "Rh(Me-amd)(CO)2", "note": "Any metal from the precursor by itself grows at this compound face's rates, though it would soon cover the face, so such growth may be false. As the precursor lands, a ligand already lets go of much of its hold on the metal, so its binding includes that, and its first barriers aren't those of the whole molecule. Whether a search finds such a form is partly chance, and can make similar precursors' binding differ by over 2 eV. The precursor's carbon has no sink in the model's main runs, so any that stays shuts the face, and limits the growth by assumption. A lack of deposition by the precursor alone, or a window's upper end, is therefore no sign that it's stable.", "rev-vdW-DF2": 373.0, "r²SCAN+rVV10": 373.0, "optB88-vdW": 348.0, "RPBE": 348.0}, {"member": "Rh(acac)(CO)2", "note": "No temperature can be given in rev-vdW-DF2, r²SCAN+rVV10, optB88-vdW and RPBE. The precursor's carbon has no sink in the model's main runs, so any that stays shuts the face, and limits the growth by assumption. A lack of deposition by the precursor alone, or a window's upper end, is therefore no sign that it's stable. In the other limit, if its carbon can also become graphite with no barrier, which may be too easy, the precursor alone still stops up to 650 °C in rev-vdW-DF2. Other residues, or fragments that don't reach bare C, can still shut the face, so that is no sign of stability either. Near or below the simulated amounts of O*, DFT's layers rebuild the face or react, so their saturation is unsure, and a real face may go on reacting."}, {"member": "Rh(acac)3", "note": "No temperature can be given in rev-vdW-DF2, r²SCAN+rVV10, optB88-vdW and RPBE. The precursor's carbon has no sink in the model's main runs, so any that stays shuts the face, and limits the growth by assumption. A lack of deposition by the precursor alone, or a window's upper end, is therefore no sign that it's stable. In the other limit, if its carbon can also become graphite with no barrier, which may be too easy, the precursor alone still stops up to 650 °C in rev-vdW-DF2. Other residues, or fragments that don't reach bare C, can still shut the face, so that is no sign of stability either."}, {"member": "RhCp(CO)2", "note": "With shared crowding, 773 K. The precursor's carbon has no sink in the model's main runs, so any that stays shuts the face, and limits the growth by assumption. A lack of deposition by the precursor alone, or a window's upper end, is therefore no sign that it's stable. In the other limit, if its carbon can also become graphite with no barrier, which may be too easy, the precursor alone first goes on depositing at 475 °C in rev-vdW-DF2.", "rev-vdW-DF2": 748.0, "r²SCAN+rVV10": 748.0, "optB88-vdW": 773.0, "RPBE": 723.0}, {"member": "[RhCl(CO)2]2", "note": "Any metal from the precursor by itself grows at this compound face's rates, though it would soon cover the face, so such growth may be false. The precursor's carbon has no sink in the model's main runs, so any that stays shuts the face, and limits the growth by assumption. A lack of deposition by the precursor alone, or a window's upper end, is therefore no sign that it's stable. RhCl3 (which is assumed to be as volatile as RhI3) leaves as fast as its vapour pressure in the model allows at 475 to 575 °C in rev-vdW-DF2; 550 to 650 °C in r²SCAN+rVV10; 525 to 600 °C in optB88-vdW. That rate is an upper bound, and the pressure can be several powers of ten off, so any etching, onset or end of growth there is unsure.", "rev-vdW-DF2": 523.0, "r²SCAN+rVV10": 573.0, "optB88-vdW": 548.0, "RPBE": 498.0}], "agreement": {"margin": 25.0, "all methods but RPBE": {"on_each_member's_sign": {"agree": 6, "disagree": 0}, "on_each_pair's_order": {"agree": 11, "disagree": 0, "too_close_to_tell": 4}}, "all methods": {"on_each_member's_sign": {"agree": 6, "disagree": 0}, "on_each_pair's_order": {"agree": 11, "disagree": 0, "too_close_to_tell": 4}}, "r²SCAN+rVV10 against rev-vdW-DF2": {"on_each_member's_sign": {"agree": 6, "disagree": 0}, "on_each_pair's_order": {"agree": 12, "disagree": 0, "too_close_to_tell": 3}, "mean_difference": 33.3, "mean_absolute_difference_as_percent_of_the_mean_size": 5.6, "mean_absolute_difference_in_changes_between_members_as_percent_of_their_mean_size": 22.4}, "optB88-vdW against rev-vdW-DF2": {"on_each_member's_sign": {"agree": 6, "disagree": 0}, "on_each_pair's_order": {"agree": 14, "disagree": 0, "too_close_to_tell": 1}, "mean_difference": 4.17, "mean_absolute_difference_as_percent_of_the_mean_size": 3.5, "mean_absolute_difference_in_changes_between_members_as_percent_of_their_mean_size": 17.3}, "RPBE against rev-vdW-DF2": {"on_each_member's_sign": {"agree": 4, "disagree": 0}, "on_each_pair's_order": {"agree": 6, "disagree": 0}, "mean_difference": -25.0, "mean_absolute_difference_as_percent_of_the_mean_size": 4.4, "mean_absolute_difference_in_changes_between_members_as_percent_of_their_mean_size": 0.0}}}, {"quantity": "the width of the film's window of self-limited growth up to 400 °C, in K (25 for each temperature in it)", "methods_and_checks": ["Our own mean-field simulations of thermal ALD on one face of the film, every 25 °C from 50 to 650 °C, with rate constants from plane-wave DFT: rev-vdW-DF2's structures and vibrations, and each functional's single points. The model has only the film's own surface and buries free carbon only where a quantity says so, so it can miss the decomposition that ends a real window. It assumes that by-products never return, so that an uphill cycle can run, that a dose of Si or B limits itself, and that just one layer of a compound film can react in a cycle, and mixes freely. It also assumes that H and a co-reactant's own species don't crowd the precursor's, though in DFT's layers they do. Many windows rest on that, so a note gives rev-vdW-DF2's value with shared crowding where it differs. Each cycle has its own list of steps, whose choice can change a carbon-bearing precursor's growth hundreds of times, and decide whether there is any. A full layer can jam, since a step's products need their whole size in it, which can give a false lack of growth. Growth counts as the film's where it's near its composition, the precursor doesn't go on depositing with its residues, and no one foreign solid stays favoured, with over one atom a nm² of its foreign elements on the face, through all the doses (in unlimited growth, the precursor's) of the last cycle, or of most of the last ones where they swing. One usually is after some dose, so a real film may be impure. Growth doesn't count as self-limited where a longer dose of the precursor, or of a co-reactant with Al or Zn, was found to raise the deposit steeply, to several layers. All four functionals put every checked deposition from a halide, a carbonyl or RuO4 too far uphill, by about half of its enthalpy's mean size, so a lack of growth, or etching, may be false even where they agree. This model missed our pass mark against published processes (70% of each outcome right, and temperatures within 50 K, better than guessing their median and 75% in order). So did an earlier version, whose cases guided its changes. It ran at its own doses, on flat faces, and is fitted to no case, but wasn't built blind to any. Growth counted, self-limited or not, at any temperature that the paper tried, unless one foreign solid stayed favoured. The figures are rev-vdW-DF2's. Its new cases are too few for a pass. Of 6 processes that grew the metal, it grew it in 3, but all of those are just old cases with one more dose. In 6 that grew an oxide or a nitride, it grew no metal, but nothing else either. For 7 precursors, its temperatures of decomposition were a mean 219 K from the published ones (42% of the absolute temperature; +162 K with its sign), or 120 K (23%; +40 K) if their carbon can become graphite, against 85 K for guessing their median. Many of the published ones are only upper bounds, and one is disputed. On the old cases, which are no test of the changes, it grew the metal in 19 of the 24 that did (RPBE in 4, and rev-vdW-DF2 in 2 if every adsorbate crowds every other), and wrongly in 3 of the 11 that didn't. It was off by 78 K (16%; +58 K) in 18 lowest reported temperatures of growth, against 47 K for guessing, and by 267 K (50%; +255 K) in 8 of decomposition, or 126 K (24%; +37 K) with graphite, against 86 K. Temperatures outside 50 to 650 °C count as those ends, and without graphite 9 of the 15 precursors didn't decompose below 650 °C. Most of the processes that grew the metal burn the ligands of Ru, Rh or Ir, and none confirms the model's growth from a chloride, or of a silicide or an aluminide. The model also missed our pass mark on published processes for Co, Cu, Ni, Pt, W and four nitrides, with no silicide or aluminide among them. They were listed beforehand, but the model was then changed after runs on closely related cycles, and a few weren't calculated. In rev-vdW-DF2 it grew the metal in 13 of 15 that did (7 if every adsorbate crowds every other, and 4 in RPBE), though two of those were only a Cu precursor's own decomposition. The count stayed at 13 until more of nitrogen's steps were added, which made it 14, but that came after these results had been seen, so the gain is no test. It grew the metal in just 2 of 12 more that had been set aside as poorer tests. It grew a conducting nitride in 2 of 10 that did, and only from 450 °C. Of 28 that gave an oxide, another nitride or nothing, it wrongly grew the conductor in 11 (4 with that crowding), and nothing in 14. With O₂ or O₃ as the only co-reactant, all 12 processes of Co, Cu, Ni and W really gave oxides, but it gave the metal in 7. It was off by a mean 122 K (23% of the absolute temperature; +89 K with its sign) in 11 lowest reported temperatures of growth, most of all on the nitrides, against 79 K for guessing their median. In 11 temperatures of decomposition, many only bounds and none on Cu or Ni, it was off by 264 K (51%; +264 K), or 135 K (26%; +84 K) with graphite, against 66 K. Those figures count as 650 °C the 2 that didn't grow below that, and the 7 that didn't decompose (1 with graphite)."], "members": [{"member": "Rh(C2H4)2Cp", "note": "With shared crowding, 75 K. At 275 °C rev-vdW-DF2 favours solid C after Rh(C2H4)2Cp, by 0.47 eV an atom; and C after Al(CH3)2Cl, by 1.18 eV an atom. The model keeps such atoms on top, for another dose to remove, so a real film may be less pure, or that solid. The precursor's carbon has no sink in the model's main runs, so any that stays shuts the face, and limits the growth by assumption. A lack of deposition by the precursor alone, or a window's upper end, is therefore no sign that it's stable. In the other limit, if its carbon can also become graphite with no barrier, which may be too easy, the precursor alone first goes on depositing at 425 °C in rev-vdW-DF2.", "RPBE": 0.0}, {"member": "Rh(CH2CHCH2)(CO)2", "note": "The model keeps such atoms on top, for another dose to remove, so a real film may be less pure, or that solid. The precursor's carbon has no sink in the model's main runs, so any that stays shuts the face, and limits the growth by assumption. A lack of deposition by the precursor alone, or a window's upper end, is therefore no sign that it's stable. In the other limit, if its carbon can also become graphite with no barrier, which may be too easy, the precursor alone first goes on depositing at 375 °C in rev-vdW-DF2. Such swings need the model's uniform layer, and may not be real.", "RPBE": 25.0}, {"member": "Rh(CH2CHCH2)3", "note": "The model keeps such atoms on top, for another dose to remove, so a real film may be less pure, or that solid. The precursor's carbon has no sink in the model's main runs, so any that stays shuts the face, and limits the growth by assumption. A lack of deposition by the precursor alone, or a window's upper end, is therefore no sign that it's stable. In the other limit, if its carbon can also become graphite with no barrier, which may be too easy, the precursor alone first goes on depositing at 325 °C in rev-vdW-DF2.", "r²SCAN+rVV10": 325.0, "RPBE": 0.0}, {"member": "Rh(Me-amd)(CO)2", "note": "Any metal from the precursor by itself grows at this compound face's rates, though it would soon cover the face, so such growth may be false. As the precursor lands, a ligand already lets go of much of its hold on the metal, so its binding includes that, and its first barriers aren't those of the whole molecule. Whether a search finds such a form is partly chance, and can make similar precursors' binding differ by over 2 eV. The precursor's carbon has no sink in the model's main runs, so any that stays shuts the face, and limits the growth by assumption. A lack of deposition by the precursor alone, or a window's upper end, is therefore no sign that it's stable. Only thresholds tell the two apart, so it may still rise in step with the dose. At 75 °C in rev-vdW-DF2 the cycles don't settle, but swing, and their mean is given. Such swings need the model's uniform layer, and may not be real.", "rev-vdW-DF2": 0.0, "r²SCAN+rVV10": 0.0, "optB88-vdW": 0.0, "RPBE": 0.0}, {"member": "Rh(acac)(CO)2", "note": "The precursor's carbon has no sink in the model's main runs, so any that stays shuts the face, and limits the growth by assumption. A lack of deposition by the precursor alone, or a window's upper end, is therefore no sign that it's stable. In the other limit, if its carbon can also become graphite with no barrier, which may be too easy, the precursor alone still stops up to 650 °C in rev-vdW-DF2. Other residues, or fragments that don't reach bare C, can still shut the face, so that is no sign of stability either. Such swings need the model's uniform layer, and may not be real. Near or below the simulated amounts of O*, DFT's layers rebuild the face or react, so their saturation is unsure, and a real face may go on reacting.", "rev-vdW-DF2": 0.0, "r²SCAN+rVV10": 0.0, "optB88-vdW": 0.0, "RPBE": 0.0}, {"member": "Rh(acac)3", "note": "The precursor's carbon has no sink in the model's main runs, so any that stays shuts the face, and limits the growth by assumption. A lack of deposition by the precursor alone, or a window's upper end, is therefore no sign that it's stable. In the other limit, if its carbon can also become graphite with no barrier, which may be too easy, the precursor alone still stops up to 650 °C in rev-vdW-DF2. Other residues, or fragments that don't reach bare C, can still shut the face, so that is no sign of stability either.", "rev-vdW-DF2": 0.0, "r²SCAN+rVV10": 0.0, "optB88-vdW": 0.0, "RPBE": 0.0}, {"member": "RhCl3", "note": "The model keeps such atoms on top, for another dose to remove, so a real film may be less pure, or that solid. Any metal from the precursor by itself grows at this compound face's rates, though it would soon cover the face, so such growth may be false. In rev-vdW-DF2, if it is as volatile as RhI3, RhCl3's dose is over 10,000 times its vapour pressure at 50 to 575 °C, so it would probably just condense there. The model doesn't let it, so any growth there may be false. Such swings need the model's uniform layer, and may not be real. Near or below the simulated amounts of Cl*, DFT's layers rebuild the face or react, so their saturation is unsure, and a real face may go on reacting.", "RPBE": 0.0}, {"member": "RhCp(CO)2", "note": "With shared crowding, 50 K. At 275 °C rev-vdW-DF2 favours solid C after RhCp(CO)2, by 0.79 eV an atom; and C after Al(CH3)2Cl, by 1.20 eV an atom. The model keeps such atoms on top, for another dose to remove, so a real film may be less pure, or that solid. The precursor's carbon has no sink in the model's main runs, so any that stays shuts the face, and limits the growth by assumption. A lack of deposition by the precursor alone, or a window's upper end, is therefore no sign that it's stable. In the other limit, if its carbon can also become graphite with no barrier, which may be too easy, the precursor alone first goes on depositing at 475 °C in rev-vdW-DF2. Such swings need the model's uniform layer, and may not be real.", "RPBE": 25.0}, {"member": "RhF6", "note": "With shared crowding, 0 K. At 375 °C, in most or all of the last cycles, rev-vdW-DF2 favours solid RhF3 after RhF6, by 0.55 eV an atom; and AlF3 after Al(CH3)2Cl, by 1.00 eV an atom. The model keeps such atoms on top, for another dose to remove, so a real film may be less pure, or that solid. That rate is an upper bound, and the pressure can be several powers of ten off, so any etching, onset or end of growth there is unsure. Such swings need the model's uniform layer, and may not be real. Near or below the simulated amounts of F*, DFT's layers rebuild the face or react, so their saturation is unsure, and a real face may go on reacting."}, {"member": "RhH(PF3)4", "note": "Any metal from the precursor by itself grows at this compound face's rates, though it would soon cover the face, so such growth may be false. AlF3 leaves as fast as its vapour pressure in the model allows at 375 °C in rev-vdW-DF2; 425 °C in optB88-vdW. That rate is an upper bound, and the pressure can be several powers of ten off, so any etching, onset or end of growth there is unsure. Growth counts as self-limited at 575 to 650 °C in r²SCAN+rVV10, though it's unlimited at a lower temperature. Only thresholds tell the two apart, so it may still rise in step with the dose.", "rev-vdW-DF2": 0.0, "r²SCAN+rVV10": 0.0, "optB88-vdW": 0.0, "RPBE": 0.0}, {"member": "[RhCl(CO)2]2", "note": "The model keeps such atoms on top, for another dose to remove, so a real film may be less pure, or that solid. Any metal from the precursor by itself grows at this compound face's rates, though it would soon cover the face, so such growth may be false. The precursor's carbon has no sink in the model's main runs, so any that stays shuts the face, and limits the growth by assumption. A lack of deposition by the precursor alone, or a window's upper end, is therefore no sign that it's stable. RhCl3 (which is assumed to be as volatile as RhI3) leaves as fast as its vapour pressure in the model allows at 475 to 575 °C in rev-vdW-DF2; 550 to 650 °C in r²SCAN+rVV10; 525 to 600 °C in optB88-vdW. That rate is an upper bound, and the pressure can be several powers of ten off, so any etching, onset or end of growth there is unsure. Such swings need the model's uniform layer, and may not be real. In rev-vdW-DF2 at 325 to 400 °C a dose converts or removes nearly all of the main solid in the one layer within reach, so with a deeper reach it might go on."}, {"member": "[RhCl(PF3)2]2", "note": "The model keeps such atoms on top, for another dose to remove, so a real film may be less pure, or that solid. Any metal from the precursor by itself grows at this compound face's rates, though it would soon cover the face, so such growth may be false. Such swings need the model's uniform layer, and may not be real. In rev-vdW-DF2 at 350 to 400 °C a dose converts or removes nearly all of the main solid in the one layer within reach, so with a deeper reach it might go on."}]}]}